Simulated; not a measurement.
{"material": "C2/m Sb₂AsS₂(20-1) on Fm-3m GeTe(100)", "family": "junctions of semiconductors and insulators", "design": {"substrate": "GeTe Fm-3m", "film": "Sb2AsS2", "fit": 1}, "method": "One abrupt interface between two stoichiometric slabs in vacuum, at 0 K, with the film strained to the substrate. Each crystal was relaxed beforehand in r²SCAN+rVV10 in VASP. The learned potential PET-MAD ranked its faces and endings, and with D3 chose the arrangement, and but for a ferromagnet set the film's thinning and inner displacements and each slab's far face, which DFT holds as they are. r²SCAN+rVV10 in our DFT code (PAW, 480 eV, dipole correction) relaxed up to 6 Å on each side of the interface, and the same atoms of each slab alone, for up to three pairs of endings. The values are those of the pair with the highest work of separation less what its two cuts cost in the potential. Band edges are those of the unstrained bulk crystals in HSE06, plus any spin–orbit shift from r²SCAN in VASP, lined up by the atoms' potentials in each slab's middle, and followed to the interface along any field there.", "check_against_measurements": {"summary": "The valence offsets were compared with published measurements on 103 pairs, whatever face was measured, and the conduction offsets on 40, many of them derived from measured gaps. They were 0.91 and 0.93 eV off (root mean square). Half of the valence offsets were within 0.38 eV, but 19 missed by over 1 eV, and the worst by 3.9 eV. Sorted afterwards, those with a face that is said to be made neutral by a partly filled plane, or with a warning of a field, did no better than predicting no change, and those with a gap of over 6 eV were about 1.2 eV off. The work and the dipole are unchecked. About a fifth of the library was added after this comparison: most of its magnets, ordered alloys and semimetals, every crystal of over 24 atoms, and those with Pr, Nd or a noble gas.", "properties": {"valence offset": {"bar": "missed, with a mean error in a change of 0.92 eV, against a bar of 0.35 and 1.76 for predicting no change", "least_change_taken_as_resolved": "0.95 eV"}, "conduction offset": {"bar": "missed, with a mean error in a change of 0.70 eV, against a bar of 0.35 and 1.42 for predicting no change", "least_change_taken_as_resolved": "0.95 eV"}}}, "known_limit": "Our DFT code often warns that a k-mesh, which is shifted off Γ, lacks the crystal's symmetry. For 107 bulk crystals with that warning, the HSE06 gaps were within 0.1 eV of VASP's. Its effect on the slabs is untested.", "warnings": ["Spin–orbit coupling may close or invert GeTe's gap, which these edges don't allow for, so they may be out by a few tenths of an eV.", "Nothing tests whether the two crystals would react, or whether this interface could be grown. Other faces, endings or oxygen contents can give very different values."], "substrate": {"formula": "GeTe", "space_group": "Fm-3m", "lattice_lengths_A": [5.945, 5.945, 5.945], "face": "(100)", "cells_in_the_ending": 1, "outer_planes_before_relaxing": "GeTe, GeTe at 3.0 Å", "hse06_gap_eV": 0.28, "spin_orbit_coupling_included": true, "bare_ionisation_energy_eV": 4.31, "bare_electron_affinity_eV": 4.03}, "film": {"formula": "Sb2AsS2", "space_group": "C2/m", "lattice_lengths_A": [10.871, 3.943, 12.561], "face": "(20-1)", "cells_in_the_ending": 1, "outer_planes_before_relaxing": "Sb₂AsS, S at 0.5 Å, SbAsS₂ at 2.6 Å, Sb at 2.9 Å", "hse06_gap_eV": 0.61, "spin_orbit_coupling_included": true, "bare_ionisation_energy_eV": 4.62, "bare_electron_affinity_eV": 4.02}, "fit": "3 cells of Sb₂AsS₂(20-1) on 8 of GeTe(100), with [010] along [010], in 141.4 Å² and 278 atoms; the film is strained by +4.0% and +0.5% in the plane and −0.4% along its normal", "values": {"valence_offset_eV": -0.21, "conduction_offset_eV": 0.11, "work_of_separation_J_per_m2": 0.4, "shortest_distance_across_A": 3.19, "interface_dipole_eV": 0.1, "alignment": "between types I and II, as the two conduction edges are nearly level"}, "standard_errors": {}, "definitions": {"valence_offset_eV": "The film's valence edge less the substrate's.", "conduction_offset_eV": "The film's conduction edge less the substrate's.", "work_of_separation_J_per_m2": "The energy to part the interface into two relaxed slabs, with the film still strained.", "shortest_distance_across_A": "The shortest distance between an atom of the substrate and one of the film.", "interface_dipole_eV": "How far joining raises the film's levels against the substrate's, from where a common vacuum level puts them."}, "search": ["the learned potential PET-MAD, with D3's dispersion, relaxed 32 placings, and has a work of separation of 0.37 J/m² for this one", "GeTe ends, before relaxing and in one cell of its face, in GeTe, GeTe at 3.0 Å", "Sb₂AsS₂ ends, before relaxing and in one cell of its face, in Sb₂AsS, S at 0.5 Å, SbAsS₂ at 2.6 Å, Sb at 2.9 Å"], "other_endings": [], "bonding": "shortest distance across 3.19 Å (Sb–Ge, the film's atom first); contacts within 1.17 times their covalent radii and 0.7 Å of both atoms' shortest: none", "structure": {"cell_A": [[-8.407, 8.407, 0.0], [-4.204, -12.611, 0.0], [0.0, 0.0, 61.44]], "symbols": "Ge Te Ge Te Ge Te Ge Te Ge Te Ge Te Ge Te Ge Te Ge Te Ge Te Ge Te Ge Te Ge Te Ge Te Ge Te Ge Te Ge Te Ge Te Ge Te Ge Te Ge Te Ge Te Ge Te Ge Te Ge Te Ge Te Ge Te Ge Te Ge Te Ge Te Ge Te Ge Te Ge Te Ge Te Ge Te Ge Te Ge Te Ge Te Ge Te Ge Te Ge Te Ge Te Ge Te Ge Te Ge Te Ge Te Ge Te Ge Te Ge Te Ge Te Ge Te Ge Te Ge Te Ge Te Ge Te Ge Te Ge Te Ge Te Ge Te Ge Te Ge Te Ge Te Ge Te Ge Te Sb S As Sb S S Sb As S Sb Sb S As Sb S S Sb As S Sb Sb S As Sb S S Sb As S Sb Sb S As Sb S S Sb As S Sb Sb S As Sb S S Sb As S Sb Sb S As Sb S S Sb As S Sb Sb S As Sb S S Sb As S Sb Sb S As Sb S S Sb As S Sb Sb S As Sb S S Sb As S Sb Sb S As Sb S S Sb As S Sb Sb S As Sb S S Sb As S Sb Sb S As Sb S S Sb As S Sb Sb S As Sb S S Sb As S Sb Sb S As Sb S S Sb As S Sb Sb S As Sb S S Sb As S Sb", "substrate_atoms": 128, "positions_from_the_learned_potential_A": [[-6.3, -1.94, 6.71], [-8.41, -4.32, 6.54], [-8.41, -4.11, 9.38], [-6.3, -2.2, 9.5], [-6.31, -2.1, 12.52], [-8.41, -4.2, 12.52], [-8.41, -4.2, 15.49], [-6.31, -2.1, 15.49], [-6.31, -2.1, 18.46], [-8.41, -4.2, 18.46], [-8.41, -4.2, 21.44], [-6.31, -2.1, 21.44], [-6.31, -2.03, 24.56], [-8.42, -4.32, 24.47], [-8.39, -4.03, 27.25], [-6.31, -2.22, 27.36], [-6.3, 2.27, 6.71], [-8.41, -0.12, 6.54], [-8.41, 0.09, 9.38], [-6.3, 2.0, 9.5], [-6.31, 2.1, 12.52], [-8.41, 0.0, 12.52], [-8.41, 0.0, 15.49], [-6.31, 2.1, 15.49], [-6.31, 2.1, 18.46], [-8.41, 0.0, 18.46], [-8.41, 0.0, 21.44], [-6.31, 2.1, 21.44], [-6.31, 2.2, 24.51], [-8.41, -0.11, 24.48], [-8.42, 0.16, 27.29], [-6.32, 2.01, 27.37], [-10.51, -6.14, 6.71], [-8.41, 4.08, 6.54], [-8.41, 4.3, 9.38], [-6.3, 6.2, 9.5], [-6.31, 6.31, 12.52], [-8.41, 4.2, 12.52], [-8.41, 4.2, 15.49], [-6.31, 6.31, 15.49], [-10.51, -6.31, 18.46], [-8.41, 4.2, 18.46], [-8.41, 4.2, 21.44], [-10.51, -6.31, 21.44], [-10.53, -6.24, 24.6], [-8.42, 4.1, 24.47], [-8.38, 4.36, 27.3], [-6.32, 6.19, 27.41], [-2.1, -6.14, 6.71], [-4.2, -8.53, 6.54], [-4.21, -8.32, 9.38], [-10.51, 2.0, 9.5], [-2.1, -6.31, 12.52], [-4.2, -8.41, 12.52], [-4.2, -8.41, 15.49], [-2.1, -6.31, 15.49], [-2.1, -6.31, 18.46], [-4.2, -8.41, 18.46], [-4.2, -8.41, 21.44], [-2.1, -6.31, 21.44], [-2.11, -6.23, 24.56], [-4.21, -8.51, 24.48], [-4.16, -8.23, 27.3], [-10.51, 2.01, 27.36], [-2.1, -1.94, 6.71], [-4.2, -4.32, 6.54], [-4.21, -4.11, 9.38], [-2.1, -2.2, 9.5], [-2.1, -2.1, 12.52], [-4.2, -4.2, 12.52], [-4.2, -4.2, 15.49], [-2.1, -2.1, 15.49], [-2.1, -2.1, 18.46], [-4.2, -4.2, 18.46], [-4.2, -4.2, 21.44], [-2.1, -2.1, 21.44], [-2.1, -2.02, 24.52], [-4.22, -4.31, 24.47], [-4.21, -4.07, 27.28], [-2.1, -2.24, 27.39], [-6.3, -10.34, 6.71], [-4.2, -0.12, 6.54], [-4.21, 0.09, 9.38], [-2.1, 2.0, 9.5], [-2.1, 2.1, 12.52], [-4.2, 0.0, 12.52], [-4.2, 0.0, 15.49], [-2.1, 2.1, 15.49], [-2.1, 2.1, 18.46], [-4.2, 0.0, 18.46], [-4.2, 0.0, 21.44], [-2.1, 2.1, 21.44], [-6.31, -10.42, 24.6], [-4.21, -0.11, 24.5], [-4.18, 0.2, 27.29], [-2.09, 2.02, 27.41], [-6.3, -6.14, 6.71], [-4.2, 4.08, 6.54], [-8.41, -8.32, 9.38], [-6.3, -6.41, 9.5], [-6.31, -6.31, 12.52], [-4.2, 4.2, 12.52], [-4.2, 4.2, 15.49], [-6.31, -6.31, 15.49], [-6.31, -6.31, 18.46], [-4.2, 4.2, 18.46], [-4.2, 4.2, 21.44], [-6.31, -6.31, 21.44], [-6.31, -6.22, 24.49], [-4.21, 4.1, 24.51], [-8.42, -8.25, 27.34], [-6.3, -6.43, 27.34], [-10.51, -1.94, 6.71], [-8.41, 8.29, 6.54], [-4.21, -12.52, 9.38], [-10.51, -2.2, 9.5], [-10.51, -2.1, 12.52], [-4.2, -12.61, 12.52], [-8.41, 8.41, 15.49], [-10.51, -2.1, 15.49], [-10.51, -2.1, 18.46], [-8.41, 8.41, 18.46], [-8.41, 8.41, 21.44], [-10.51, -2.1, 21.44], [-10.52, -2.01, 24.49], [-8.41, 8.3, 24.51], [-4.22, -12.45, 27.34], [-10.53, -2.21, 27.33], [-8.53, 6.93, 54.9], [-3.7, -2.25, 54.76], [-4.44, -11.4, 54.73], [-9.34, 0.56, 54.68], [-9.24, -2.18, 54.46], [-0.7, -2.05, 52.58], [-3.44, -1.98, 52.37], [-4.11, -11.07, 52.35], [-9.06, 0.81, 52.28], [-9.83, -2.77, 52.12], [-1.44, 0.02, 49.55], [-2.22, -3.57, 49.36], [-11.36, -4.29, 49.33], [-7.89, -0.78, 49.29], [-10.58, -0.73, 49.05], [-2.04, -0.55, 47.19], [-1.92, -3.32, 46.95], [-11.05, -4.0, 46.94], [-7.59, -0.52, 46.89], [-11.16, -1.3, 46.69], [-8.37, 7.1, 44.14], [-3.54, -2.09, 43.94], [-4.27, -11.21, 43.92], [-9.21, 0.71, 43.88], [-9.1, -2.05, 43.64], [-8.96, 6.54, 41.78], [-3.24, -1.83, 41.54], [-3.96, -10.92, 41.52], [-8.91, 0.97, 41.47], [-9.68, -2.62, 41.27], [-1.28, 0.18, 38.72], [-2.06, -3.41, 38.53], [-11.19, -4.13, 38.5], [-7.73, -0.61, 38.46], [-10.42, -0.57, 38.22], [-1.87, -0.38, 36.36], [-1.75, -3.15, 36.12], [-10.89, -3.83, 36.11], [-7.43, -0.35, 36.06], [-10.99, -1.14, 35.86], [-8.2, 7.25, 33.26], [-3.34, -1.92, 33.18], [-4.12, -11.07, 33.06], [-9.0, 0.91, 33.06], [-8.9, -1.83, 32.96], [-8.78, 6.67, 30.89], [-3.12, -1.67, 30.75], [-3.74, -10.78, 30.68], [-8.72, 1.14, 30.64], [-9.42, -2.35, 30.59], [-5.73, 4.13, 54.9], [-9.3, 3.36, 54.76], [-10.05, -5.8, 54.73], [-6.54, -2.24, 54.68], [-6.44, -4.98, 54.46], [-6.31, 3.55, 52.58], [-9.05, 3.63, 52.37], [-9.72, -5.47, 52.35], [-6.26, -2.0, 52.28], [-7.02, -5.58, 52.12], [-7.05, 5.62, 49.55], [-7.83, 2.03, 49.36], [-8.56, -7.09, 49.33], [-5.09, -3.58, 49.29], [-7.78, -3.54, 49.05], [-7.64, 5.06, 47.19], [-7.52, 2.29, 46.95], [-8.25, -6.8, 46.94], [-4.79, -3.32, 46.89], [-8.36, -4.1, 46.69], [-5.56, 4.3, 44.14], [-9.14, 3.52, 43.94], [-9.88, -5.61, 43.92], [-6.41, -2.1, 43.88], [-6.3, -4.85, 43.64], [-6.16, 3.74, 41.78], [-8.84, 3.77, 41.54], [-9.57, -5.32, 41.52], [-6.11, -1.83, 41.47], [-6.87, -5.42, 41.27], [-6.88, 5.79, 38.72], [-7.66, 2.2, 38.53], [-8.39, -6.93, 38.5], [-4.93, -3.41, 38.46], [-7.62, -3.37, 38.22], [-7.48, 5.22, 36.36], [-7.36, 2.45, 36.12], [-8.08, -6.63, 36.11], [-4.63, -3.15, 36.06], [-8.19, -3.94, 35.86], [-5.43, 4.48, 33.26], [-8.96, 3.71, 33.09], [-9.71, -5.43, 33.05], [-6.2, -1.91, 33.16], [-6.11, -4.63, 32.94], [-6.0, 3.89, 30.89], [-8.69, 3.96, 30.66], [-9.34, -5.07, 30.67], [-5.95, -1.68, 30.75], [-6.63, -5.17, 30.57], [-2.92, 1.33, 54.9], [-6.5, 0.56, 54.76], [-7.24, -8.6, 54.73], [-3.73, -5.04, 54.68], [-3.64, -7.79, 54.46], [-3.51, 0.75, 52.58], [-6.24, 0.82, 52.37], [-6.92, -8.27, 52.35], [-3.46, -4.8, 52.28], [-4.22, -8.38, 52.12], [-4.25, 2.82, 49.55], [-5.02, -0.77, 49.36], [-5.76, -9.9, 49.33], [-2.29, -6.38, 49.29], [-4.98, -6.34, 49.05], [-4.84, 2.26, 47.19], [-4.72, -0.51, 46.95], [-5.45, -9.6, 46.94], [-10.4, 2.29, 46.89], [-5.56, -6.91, 46.69], [-2.76, 1.5, 44.14], [-6.34, 0.71, 43.94], [-7.07, -8.41, 43.92], [-3.61, -4.9, 43.88], [-3.5, -7.66, 43.64], [-3.35, 0.94, 41.78], [-6.04, 0.97, 41.54], [-6.77, -8.12, 41.52], [-3.31, -4.64, 41.47], [-4.07, -8.22, 41.27], [-4.08, 2.98, 38.72], [-4.86, -0.6, 38.53], [-5.59, -9.73, 38.5], [-2.12, -6.22, 38.46], [-4.81, -6.17, 38.22], [-4.67, 2.42, 36.36], [-4.56, -0.35, 36.12], [-5.28, -9.44, 36.11], [-10.23, 2.45, 36.06], [-5.39, -6.74, 35.86], [-2.6, 1.67, 33.29], [-6.19, 0.92, 33.19], [-6.94, -8.25, 33.07], [-3.38, -4.71, 33.05], [-3.31, -7.45, 32.81], [-3.18, 1.08, 30.95], [-5.92, 1.12, 30.76], [-6.62, -7.9, 30.69], [-3.13, -4.45, 30.63], [-3.94, -8.1, 30.48]], "relaxed_positions_A": [[-6.3, -1.94, 6.71], [-8.41, -4.32, 6.54], [-8.41, -4.11, 9.38], [-6.3, -2.2, 9.5], [-6.31, -2.1, 12.52], [-8.41, -4.2, 12.52], [-8.41, -4.2, 15.49], [-6.31, -2.1, 15.49], [-6.31, -2.1, 18.46], [-8.41, -4.2, 18.46], [-8.41, -4.2, 21.44], [-6.31, -2.1, 21.44], [-6.31, -2.0, 24.58], [-8.42, -4.29, 24.48], [-8.41, -4.02, 27.24], [-6.32, -2.19, 27.37], [-6.3, 2.27, 6.71], [-8.41, -0.12, 6.54], [-8.41, 0.09, 9.38], [-6.3, 2.0, 9.5], [-6.31, 2.1, 12.52], [-8.41, 0.0, 12.52], [-8.41, 0.0, 15.49], [-6.31, 2.1, 15.49], [-6.31, 2.1, 18.46], [-8.41, 0.0, 18.46], [-8.41, 0.0, 21.44], [-6.31, 2.1, 21.44], [-6.32, 2.21, 24.52], [-8.41, -0.08, 24.48], [-8.43, 0.17, 27.27], [-6.32, 2.02, 27.37], [-10.51, -6.14, 6.71], [-8.41, 4.08, 6.54], [-8.41, 4.3, 9.38], [-6.3, 6.2, 9.5], [-6.31, 6.31, 12.52], [-8.41, 4.2, 12.52], [-8.41, 4.2, 15.49], [-6.31, 6.31, 15.49], [-10.51, -6.31, 18.46], [-8.41, 4.2, 18.46], [-8.41, 4.2, 21.44], [-10.51, -6.31, 21.44], [-10.53, -6.22, 24.62], [-8.41, 4.12, 24.45], [-8.39, 4.38, 27.25], [-6.32, 6.22, 27.42], [-2.1, -6.14, 6.71], [-4.2, -8.53, 6.54], [-4.21, -8.32, 9.38], [-10.51, 2.0, 9.5], [-2.1, -6.31, 12.52], [-4.2, -8.41, 12.52], [-4.2, -8.41, 15.49], [-2.1, -6.31, 15.49], [-2.1, -6.31, 18.46], [-4.2, -8.41, 18.46], [-4.2, -8.41, 21.44], [-2.1, -6.31, 21.44], [-2.11, -6.2, 24.57], [-4.21, -8.48, 24.47], [-4.16, -8.19, 27.3], [-10.5, 2.04, 27.37], [-2.1, -1.94, 6.71], [-4.2, -4.32, 6.54], [-4.21, -4.11, 9.38], [-2.1, -2.2, 9.5], [-2.1, -2.1, 12.52], [-4.2, -4.2, 12.52], [-4.2, -4.2, 15.49], [-2.1, -2.1, 15.49], [-2.1, -2.1, 18.46], [-4.2, -4.2, 18.46], [-4.2, -4.2, 21.44], [-2.1, -2.1, 21.44], [-2.11, -2.0, 24.53], [-4.21, -4.29, 24.47], [-4.22, -4.05, 27.26], [-2.1, -2.21, 27.38], [-6.3, -10.34, 6.71], [-4.2, -0.12, 6.54], [-4.21, 0.09, 9.38], [-2.1, 2.0, 9.5], [-2.1, 2.1, 12.52], [-4.2, 0.0, 12.52], [-4.2, 0.0, 15.49], [-2.1, 2.1, 15.49], [-2.1, 2.1, 18.46], [-4.2, 0.0, 18.46], [-4.2, 0.0, 21.44], [-2.1, 2.1, 21.44], [-6.3, -10.4, 24.62], [-4.21, -0.08, 24.5], [-4.19, 0.19, 27.27], [-2.11, 2.03, 27.42], [-6.3, -6.14, 6.71], [-4.2, 4.08, 6.54], [-8.41, -8.32, 9.38], [-6.3, -6.41, 9.5], [-6.31, -6.31, 12.52], [-4.2, 4.2, 12.52], [-4.2, 4.2, 15.49], [-6.31, -6.31, 15.49], [-6.31, -6.31, 18.46], [-4.2, 4.2, 18.46], [-4.2, 4.2, 21.44], [-6.31, -6.31, 21.44], [-6.31, -6.2, 24.5], [-4.21, 4.12, 24.49], [-8.42, -8.24, 27.29], [-6.31, -6.39, 27.31], [-10.51, -1.94, 6.71], [-8.41, 8.29, 6.54], [-4.21, -12.52, 9.38], [-10.51, -2.2, 9.5], [-10.51, -2.1, 12.52], [-4.2, -12.61, 12.52], [-8.41, 8.41, 15.49], [-10.51, -2.1, 15.49], [-10.51, -2.1, 18.46], [-8.41, 8.41, 18.46], [-8.41, 8.41, 21.44], [-10.51, -2.1, 21.44], [-10.53, -1.99, 24.49], [-8.42, 8.33, 24.5], [-4.23, -12.44, 27.29], [-10.53, -2.18, 27.31], [-8.51, 6.94, 54.92], [-3.68, -2.23, 54.78], [-4.43, -11.39, 54.75], [-9.32, 0.58, 54.7], [-9.23, -2.17, 54.48], [-0.69, -2.04, 52.6], [-3.43, -1.97, 52.38], [-4.1, -11.06, 52.37], [-9.05, 0.82, 52.3], [-9.81, -2.76, 52.14], [-1.43, 0.03, 49.57], [-2.21, -3.56, 49.38], [-11.34, -4.28, 49.35], [-7.88, -0.77, 49.31], [-10.57, -0.72, 49.07], [-2.02, -0.54, 47.21], [-1.9, -3.31, 46.97], [-11.04, -3.99, 46.96], [-7.58, -0.5, 46.91], [-11.14, -1.29, 46.71], [-8.35, 7.12, 44.16], [-3.52, -2.08, 43.96], [-4.26, -11.2, 43.94], [-9.2, 0.72, 43.9], [-9.09, -2.04, 43.66], [-8.94, 6.55, 41.8], [-3.22, -1.82, 41.55], [-3.95, -10.91, 41.54], [-8.9, 0.98, 41.49], [-9.66, -2.61, 41.29], [-1.26, 0.19, 38.74], [-2.04, -3.4, 38.54], [-11.18, -4.12, 38.52], [-7.71, -0.6, 38.48], [-10.4, -0.56, 38.24], [-1.85, -0.37, 36.38], [-1.74, -3.14, 36.14], [-10.87, -3.82, 36.13], [-7.41, -0.34, 36.08], [-10.98, -1.12, 35.88], [-8.2, 7.27, 33.27], [-3.34, -1.92, 33.17], [-4.09, -11.06, 33.07], [-8.99, 0.91, 33.06], [-8.9, -1.84, 32.95], [-8.78, 6.69, 30.9], [-3.12, -1.64, 30.75], [-3.75, -10.78, 30.67], [-8.71, 1.15, 30.63], [-9.43, -2.38, 30.58], [-5.71, 4.14, 54.92], [-9.29, 3.37, 54.78], [-10.03, -5.79, 54.75], [-6.52, -2.23, 54.7], [-6.43, -4.97, 54.48], [-6.29, 3.56, 52.6], [-9.03, 3.64, 52.38], [-9.7, -5.46, 52.37], [-6.24, -1.98, 52.3], [-7.01, -5.56, 52.14], [-7.03, 5.63, 49.57], [-7.81, 2.04, 49.38], [-8.54, -7.08, 49.35], [-5.08, -3.57, 49.31], [-7.77, -3.53, 49.07], [-7.62, 5.07, 47.21], [-7.51, 2.3, 46.97], [-8.23, -6.79, 46.96], [-4.78, -3.31, 46.91], [-8.34, -4.09, 46.71], [-5.55, 4.31, 44.16], [-9.13, 3.53, 43.96], [-9.86, -5.6, 43.94], [-6.39, -2.08, 43.9], [-6.28, -4.84, 43.66], [-6.14, 3.75, 41.8], [-8.83, 3.78, 41.55], [-9.55, -5.3, 41.54], [-6.09, -1.82, 41.49], [-6.86, -5.41, 41.29], [-6.87, 5.8, 38.74], [-7.64, 2.21, 38.54], [-8.38, -6.92, 38.52], [-4.91, -3.4, 38.48], [-7.6, -3.36, 38.24], [-7.46, 5.23, 36.38], [-7.34, 2.46, 36.14], [-8.07, -6.62, 36.13], [-4.61, -3.14, 36.08], [-8.18, -3.93, 35.88], [-5.41, 4.48, 33.27], [-8.96, 3.72, 33.07], [-9.7, -5.44, 33.06], [-6.19, -1.91, 33.16], [-6.11, -4.63, 32.93], [-5.99, 3.9, 30.9], [-8.69, 3.98, 30.66], [-9.35, -5.09, 30.67], [-5.95, -1.67, 30.75], [-6.64, -5.17, 30.57], [-2.91, 1.34, 54.92], [-6.49, 0.57, 54.78], [-7.23, -8.59, 54.75], [-3.72, -5.03, 54.7], [-3.62, -7.78, 54.48], [-3.49, 0.76, 52.6], [-6.23, 0.84, 52.38], [-6.9, -8.26, 52.37], [-3.44, -4.79, 52.3], [-4.21, -8.37, 52.14], [-4.23, 2.83, 49.57], [-5.01, -0.76, 49.38], [-5.74, -9.89, 49.35], [-2.27, -6.37, 49.31], [-4.96, -6.33, 49.07], [-4.82, 2.27, 47.21], [-4.71, -0.5, 46.97], [-5.43, -9.59, 46.96], [-10.38, 2.3, 46.91], [-5.54, -6.89, 46.71], [-2.75, 1.51, 44.16], [-6.33, 0.73, 43.96], [-7.06, -8.4, 43.94], [-3.59, -4.89, 43.9], [-3.48, -7.65, 43.66], [-3.34, 0.95, 41.8], [-6.02, 0.98, 41.55], [-6.75, -8.11, 41.54], [-3.29, -4.62, 41.49], [-4.06, -8.21, 41.29], [-4.06, 2.99, 38.74], [-4.84, -0.59, 38.54], [-5.57, -9.72, 38.52], [-2.11, -6.2, 38.48], [-4.8, -6.16, 38.24], [-4.66, 2.43, 36.38], [-4.54, -0.34, 36.14], [-5.27, -9.43, 36.13], [-10.22, 2.46, 36.08], [-5.37, -6.73, 35.88], [-2.58, 1.69, 33.31], [-6.19, 0.92, 33.18], [-6.92, -8.23, 33.08], [-3.37, -4.69, 33.05], [-3.32, -7.45, 32.78], [-3.17, 1.09, 30.97], [-5.92, 1.13, 30.77], [-6.64, -7.9, 30.67], [-3.12, -4.44, 30.62], [-3.96, -8.11, 30.48]], "largest_force_eV_per_A": 0.025}, "run_times": ["structure search with the learned potential PET-MAD and D3 (278 atoms): 484 s on 16 vCPUs (AMD EPYC).", "r²SCAN+rVV10 potentials and edges of a bulk crystal in our DFT code, 2 runs (2 to 10 atoms): 3 to 7 s each on 16 vCPUs (AMD EPYC).", "HSE06 band edges of a bulk crystal in our DFT code, 2 runs (2 to 10 atoms): 5 to 13 s each on 16 vCPUs (AMD EPYC).", "r²SCAN+rVV10 relaxation of a slab in our DFT code (278 atoms): 504 s on 60 vCPUs (AMD EPYC).", "r²SCAN+rVV10 single point of a slab in our DFT code (278 atoms): 308 s on 60 vCPUs (AMD EPYC).", "r²SCAN+rVV10 relaxation of a slab in our DFT code, 2 runs (128 to 150 atoms): 187 to 204 s each on 16 vCPUs (AMD EPYC).", "r²SCAN+rVV10 single point of a slab in our DFT code, 2 runs (128 to 150 atoms): 226 to 291 s each on 16 vCPUs (Intel Xeon).", "r²SCAN+rVV10 relaxation of a slab in our DFT code, with no result as it stopped with an error, 2 runs: 257 to 278 s each on 16 vCPUs (AMD EPYC).", "r²SCAN+rVV10 single point of a slab in our DFT code, with no result as it stopped with an error, 2 runs: 331 to 348 s each on 16 vCPUs (Intel Xeon)."]}